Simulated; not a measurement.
{"formula": "Cs6ZnBr8", "space_group": "R-3", "property": "effective masses", "method": {"name": "r²SCAN+rVV10 without spin–orbit coupling or phonons, as the bare bands' conductivity masses, averaged over each edge's carriers at 300 K", "program": "The DFT code and BoltzTraP2 26.3.1", "known_error": "We have no test on bands as narrow as its holes', whose masses depend strongly on the functional, and whose real carriers often hop as small polarons, while in our tests the electrons' masses of 12 semiconductors were 8% off HSE06's."}, "notes": ["A carrier's mass is the harmonic mean over directions.", "The distance to the next band is the least at one k-point, among the states within 0.1 eV of the edge.", "Coordinates of k are in the reciprocal axes of the conventional cell.", "The remaining notes are on the crystal's structure and ground state.", "The gap of a halide in r²SCAN+rVV10 is typically 25 to 35% too narrow, by our tests."], "caution": "Some of these results are doubtful; see the notes after them.", "values": {"electron_mass_mₑ": 0.68, "electron_masses_by_direction_mₑ": {"in the ab plane": 0.74, "along c": 0.58}, "electron_density_of_states_mass_mₑ": 0.62, "effective_density_of_conduction_states_at_300_K_per_cm3": 1.2e+19, "conduction_bottom_at": "Γ", "distance_to_the_next_conduction_band_eV": 1.18, "hole_mass_mₑ": 13, "hole_masses_by_direction_mₑ": {"in the ab plane": 12, "along c": 16}, "hole_density_of_states_mass_mₑ": 16, "effective_density_of_valence_states_at_300_K_per_cm3": 1.6e+21, "valence_top_at": "near k = (0, 0.25, 1.1)", "distance_to_the_next_valence_band_eV": 0.0}, "structure": {"cell": {"a": 10.145, "c": 20.173}, "sites": [["Cs", "18f", 0.0238, 0.4143, 0.9155], ["Zn", "3a", 0, 0, 0], ["Br", "6c", 0, 0, 0.3514], ["Br", "18f", 0.0097, 0.2218, 0.0754]], "relaxed_in": "r²SCAN+rVV10", "starting_structure": "a guess, made by putting other elements into a known structure and scaling its cell"}, "ground_state": {"method": "r²SCAN+rVV10", "program": "dft", "energy_above_hull_meV_per_atom": 91, "magnetic_order": "none"}, "notes_on_the_results": {"notes": ["HSE06 puts the valence top at zone-boundary point k = (0, 0, 1.5), so the holes' masses may differ from these.", "A check of the slopes at some points suggests that the interpolation makes the holes about 8% too heavy."]}, "run_times": {"this_property": ["r²SCAN+rVV10 single point with band energies, 5 runs (15 atoms, 3×3×3 k-mesh): from 8 s (bands at 16 k-points) to 42 s (bands at 320 k-points) on 16 vCPUs, summing to 81 s.", "r²SCAN+rVV10 single point with band energies (15 atoms, 3×3×3 k-mesh, bands at 1 k-point): 15 s on 4 vCPUs (Intel Xeon).", "BoltzTraP2, band interpolation and Boltzmann transport (15 atoms, 12 bands, 236 irreducible k-points): 4 s on 4 vCPUs (AMD EPYC).", "Together these used 23 vCPU-minutes."]}}